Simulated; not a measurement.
{"reaction": "MoCp2 + H2 → MoH2Cp2", "what": "Oxidative addition in the gas: the metal inserts into the H–H bond of H2.", "abbreviations": {"Cp": "cyclopentadienyl, C5H5"}, "about": "One reaction of two uncharged molecules in the gas. The first is a precursor for atomic layer or chemical vapour deposition, a fragment of one or the product of its earlier exchanges, and the other a co-reactant, etchant, by-product or radical that it may meet. Such reactions run where doses overlap, and are only analogues of those on a surface. The reaction was listed by rule, so the same pair may react faster in another way, and its molecules may never have been made. Each is taken as a monomer, though some, such as BH3 and many of Al's, dimerise. Formulas show which atoms are joined, and no multiple bonds.", "method": {"program": "PySCF 2.15.1, in Gaussian basis sets with density fitting. Elements beyond Kr have scalar-relativistic core potentials, and lighter ones no relativity.", "search": "The learned potential OrbMol-v2 searched each molecule's shapes, conformers and spins. It sought the path from random guesses with the bonds half made, and by drawing the free molecules together, and followed each saddle down on both sides. Isomers of one complex are taken to interconvert freely.", "structures": "The lowest few forms of each molecule and the lowest path's saddles were relaxed in ωB97X-D3(BJ), in def2-TZVP with def2-SVP on C and H. So were that path's intermediates, and the reactants' complex and the deepest one where the potential binds them by over 34 kJ/mol, in one whole spin. That functional also gave the harmonic vibrations (by finite differences), the dipoles, the Mayer bond orders and the Hirshfeld charges, whose free atoms are spherical, spin-restricted Hartree–Fock ones.", "energies": "Single points on those structures in def2-TZVPD, with no counterpoise correction. ωB97M-V is the main method, and each molecule has the spin that is lowest in it. Open shells are unrestricted, and so is a singlet saddle, pair's complex or molecule with a partly filled d shell, where ωB97X-D3(BJ) finds that lower. Those states were tested for stability only in that functional, from which the others start. The d⁰ molecules of Cr, Ru and Os were tested too, unless a doubt says otherwise, but are taken as open shells only where all four functionals prefer that by 8 kJ/mol or more, since exact exchange favours it. Other singlet molecules are restricted and untested. r²SCAN has no exact exchange, and usually puts barriers too low. Spin–orbit coupling is left out, but for the levels of free O, OH and halogen atoms, which are from separate first-order PBE0 runs in our DFT code.", "thermal_terms": "Ideal gases at 1 bar, of rigid rotors with unscaled harmonic vibrations, each in one conformer. The entropy of modes under about 100 cm⁻¹ is damped by Grimme's formula. All the methods share these terms.", "rates": "Transition-state theory from the free reactants over each saddle, with Eckart's tunnelling. That is in series with their meeting, as hard spheres 5 Å across, and with the products' parting, by detailed balance with such a meeting (or for a single product, with its falling apart at kT/h). They're forward rates, in the limit of high pressure, with any complex in a steady state. An error of 10 kJ/mol changes one eightfold at 300 °C. The shared entropies' error can be tenfold too, and isn't in the spread."}, "known_errors": ["Against measurements on small molecules, ωB97M-V missed three of our five marks. Its reaction enthalpies are off by 7 kJ/mol on average (8%) in 27 cases with no transition metal, which passed, and by 20 (24%) in 14 with one, which missed. Its 16 rates of abstraction are off threefold on average, which passed. Its 12 other rates are off twentyfold, and their changes between like cases by 106%, which missed. The worst are its only two of transition metals: Ti(NMe2)4 with NH3 is ten million times too slow, for no known reason, and Fe(CO)4 with H2, which changes spin, 20,000 times too fast. Its 20 activation energies are off by 7 kJ/mol (42%), which missed. In that order CCSD(T), which lacks that Ti case, is off by 6%, 16%, elevenfold, eightfold and 21%. Four more cases have no calculated rate. Nearly all the rates are of silanes and germanes, and none is of Mo, W, Ru, Rh or Ir, nor of an exchange between centres, a silylation, an addition to an oxo or a transfer of O.", "In 47 random cases with a rate, most of them small, a separate search from other random starts gave one over ten times higher in 1 (2%), by 300,000 times, and over ten times lower in 2.", "DFT refines only the potential's lowest saddle for a stage, unless that fails. "], "molecules": {"MoCp2": {"spin": "triplet", "other_spins_over_it_kJ_mol": {"singlet, as one determinant that mixes spins (⟨S²⟩ is 0.99 in ωB97M-V), so the pure spin's gap can be twice this": {"ωB97M-V": 22.6, "PW6B95-D3(BJ)": 20.4, "PBE0-D3(BJ)": 22.7, "r²SCAN-D4": 25.3}}, "charges_e": ["Mo +0.36"], "dipole_D": 0.05, "symmetry_number": 10}, "H2": {"spin": "singlet", "reacting_bonds": ["H–H 0.76 Å, order 1.00"], "dipole_D": 0.0, "symmetry_number": 2}, "MoH2Cp2": {"spin": "singlet", "reacting_bonds": ["Mo–H 1.67 Å, order 0.84"], "charges_e": ["Mo +0.35"], "dipole_D": 1.38, "symmetry_number": 2}}, "the_parted_bond_in_the_product": "H–H 2.04 Å, order 0.00", "reaction_enthalpy_at_298_K_kJ_mol": {"ωB97M-V": -106.0, "PW6B95-D3(BJ)": -112.7, "PBE0-D3(BJ)": -114.5, "r²SCAN-D4": -119.7, "range": "13.7 kJ/mol, 12% of their mean size", "signs": "agree"}, "of_which_zero_point_kJ_mol": 24.6, "reaction_entropy_at_298_K_J_mol_K": -142.5, "ωB97M-V_reaction_free_energy_at_1_bar_kJ_mol": {"100 °C": -53.3, "200 °C": -39.4, "300 °C": -25.5, "400 °C": -11.7}, "paths": [{"whole_spin": "singlet", "tries": 184, "path": "The lowest found, which DFT didn't confirm whole, so it has no rate. A lower one may exist.", "stages": [{"no_saddle_in_DFT": "The potential has one between the reactants' complex and the product. DFT converged one from it, but its descents didn't reach those minima.", "electronic_energy_of_the_potentials_saddle_over_the_free_reactants_kJ_mol": {"ωB97M-V": 34.2, "PW6B95-D3(BJ)": 28.6, "PBE0-D3(BJ)": 35.0, "r²SCAN-D4": 38.8, "range": "10.2 kJ/mol, 30% of their mean size", "signs": "agree"}}]}, {"whole_spin": "triplet", "tries": 288, "path": "The lowest found. A lower one may exist.", "stages": [{"saddle_between": "the reactants' complex and the product, by descents in DFT", "imaginary_mode_cm-1": "359i", "enthalpy_over_the_free_reactants_at_298_K_kJ_mol": {"ωB97M-V": 80.5, "PW6B95-D3(BJ)": 80.4, "PBE0-D3(BJ)": 73.7, "r²SCAN-D4": 66.6, "range": "13.9 kJ/mol, 18% of their mean size", "signs": "agree"}, "of_which_zero_point_kJ_mol": 9.8, "entropy_at_298_K_J_mol_K": -100.2, "parting": ["H–H 1.00 Å, order 0.42"], "forming": ["Mo–H 1.75 Å, order 0.52", "Mo–H 1.74 Å, order 0.52"], "charge_on_the_first_reactants_atoms_e": 0.09, "spin_on_them": 1.96, "structure_Å": "Mo 0.00 0.00 0.00; C -0.11 1.77 -1.64; H -0.79 1.65 -2.49; C -0.42 2.41 -0.40; H -1.38 2.85 -0.14; C 0.75 2.43 0.39; H 0.83 2.81 1.41; C 1.76 1.72 -0.31; H 2.78 1.55 0.03; C 1.26 1.40 -1.61; H 1.81 0.89 -2.40; C -1.05 -1.66 -1.20; H -1.87 -1.45 -1.89; C -1.18 -1.92 0.19; H -2.12 -1.99 0.75; C 0.13 -2.15 0.72; H 0.38 -2.41 1.75; C 1.06 -2.03 -0.36; H 2.14 -2.13 -0.28; C 0.33 -1.76 -1.56; H 0.75 -1.64 -2.55; H -0.11 0.35 1.71; H -1.02 0.50 1.33"}]}], "rates": {"whole_spin": "triplet", "caution": "The singlet path has no rate, and may lie lower, so the real rate may be far higher than the one given.", "°C": [100, 200, 300, 400], "log10_rate_constant_cm3_per_molecule_and_s": {"ωB97M-V": [-22.8, -20.3, -18.6, -17.3], "PW6B95-D3(BJ)": [-22.8, -20.2, -18.5, -17.3], "PBE0-D3(BJ)": [-21.9, -19.5, -17.9, -16.8], "r²SCAN-D4": [-20.9, -18.7, -17.3, -16.3], "range": [1.9, 1.6, 1.3, 1.0]}, "ωB97M-V_log10_chance_per_collision": [-14.0, -11.5, -9.8, -8.7], "ωB97M-V_limited_at_300_°C_by": "a saddle", "ωB97M-V_tunnelling_factor_at_the_highest_saddle": [1.1, 1.1, 1.0, 1.0]}, "doubts": ["A single product has to lose its energy in collisions, so at a reactor's low pressure the rate can be far lower, or the product may fall apart in another way.", "The singlet path has no rate, and may lie lower, so the real rate may be far higher than the one given.", "Some of these results are doubtful; see the notes after them."], "notes_on_the_results": {"doubts": ["The rate is the triplet path's, which the products in their lowest spins can reach only by a change of spin. That crossing wasn't calculated, and can make it far slower, unless they can first form in that spin at little cost."]}, "run_times": ["search over shapes, conformers and spins, with the learned potential OrbMol-v2, 3 runs (2 to 23 atoms): 12 to 271 s each on 4 vCPUs (AMD EPYC, Intel Xeon).", "ωB97X-D3(BJ) relaxations and vibrations, and single points in four functionals, in PySCF, 2 runs (21 to 23 atoms): 2,501 to 5,452 s each on 8 vCPUs (AMD EPYC).", "ωB97X-D3(BJ) relaxations and vibrations, and single points in four functionals, in PySCF (2 atoms): 8 s on 4 vCPUs (AMD EPYC).", "search for a reaction's path, with the learned potential OrbMol-v2, 4 runs (23 atoms): 746 to 2,895 s each on 16 vCPUs (AMD EPYC).", "ωB97X-D3(BJ) saddle search and vibrations, and single points in four functionals, in PySCF, 2 runs (23 atoms): 7,129 to 28,096 s each on 8 vCPUs (AMD EPYC)."]}